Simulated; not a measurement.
{"film": "amorphous InGaZnO₄ of low density (4.75 g/cm³)", "defect": "two H in an oxygen vacancy", "series": "Pairs of H in oxygen vacancies in amorphous InGaZnO₄ of low density (4.75 g/cm³), from site to site", "method": "Plane-wave PAW DFT in our DFT code, at the one k-point (¼, ¼, ¼) and at the film's own fixed lattice. r²SCAN found the structures, with the middle of a smooth cutoff at 330 eV in the searches and then at 540 eV. HSE06, DD-PBE0 and HISS are single points at those structures, at 510 eV. DD-PBE0 has 1/ε∞ = 0.337 of exact exchange, by the film's calculated ε∞, and HISS is a double range-separated hybrid. An even number of electrons was relaxed without spin, and then tested for a lower magnetic state in r²SCAN, but in the hybrids only at saddles with a narrow gap. \"HSE06, relaxed\" is no single point, but has each structure converged again in HSE06. At each charge DFT relaxed starting structures about the site, and for a full shell that stayed there a learned potential proposed more. The lowest form at the site was taken, which needn't be the lowest in the cell. Where hops were searched, it then settled, step by step, into any lower minimum that it reaches with its electrons kept, either over less than 0.2 eV or, if that minimum is no hop away, by a way no higher than its lowest hop. Values are for the settled form unless they say otherwise. At charge 0 only forms with both H on metals were searched, and others may lie lower. At +2, which was searched less widely, the pair is H₂, or one H on metal with a hydroxyl near it. A hop moves an O or H by over 1.5 Å to another site, or changes what an H is bonded to. It keeps any trapped electrons at every minimum and saddle on its way, and in r²SCAN has a barrier back of at least 0.15 eV. Its barrier is r²SCAN's highest saddle over the start, with no zero-point energy or correction for images. Where it has several, those within 0.1 eV of that one were tested too, and some lower ones, as where its prefactor is large. Its rate adds the waiting time over any of them that lengthens the wait by a quarter or more in some method. An untested one may still be the slowest. A rate is along that one way, and counts no time in any minimum but the start. A hop's end may fall further. A single hop may be undone, so these aren't the activation energies of diffusion. Climbing-image nudged elastic bands (NEBs) ran towards the likeliest neighbouring minima. A saddle was sought at each hump, and any that converged was relaxed down both sides, until saddles, or NEBs with no hump, joined the two ends, or a few rounds had run. The lowest hops found are given, with each sort of end in turn. Rates are from harmonic transition-state theory with quantum modes and no thermal expansion, times Skodje and Truhlar's tunnelling factor for a parabolic barrier. A prefactor is one saddle's rate divided by exp(−barrier/kT), so it includes the zero-point energy, which the barrier leaves out. Every method's rate has r²SCAN's prefactor, in which any other mode within 15 cm⁻¹ of zero counts as 15. The modes are the whole cell's, at the lower cutoff. Structures and charges are r²SCAN's. In, Ga and Zn count as bonded to O within 2.65, 2.35 and 2.5 Å, and to H within 2.45, 2.2 and 2.25. A bond to O is broken or made if it passes that by 0.15 Å on both sides. Coordinates are in Å from the O, the vacant site, the H or the middle of two H.", "film's_making": "The film is modelled by 8 cubic, periodic and stoichiometric cells of 168 atoms, with no surface and no hydrogen of their own. A learned potential cooled each from a melt, at 10 K/ps from 1,900 to 700 K, in a swollen box that it then released, which left it less dense, with wider voids. r²SCAN relaxed the cells to zero pressure, though a cube keeps a shear stress of about 1 GPa, and aged them: it put a vacancy (neutral, and +2) or a proton at each O, or a hydride beside each metal atom, relaxed, undid that and relaxed again, and kept any form that was over 0.04 eV lower with no O–O or metal–metal bond. A wider search can still find lower ones. A sputtered or ALD film isn't made so, and its structure may differ.", "known_errors": "At 34 sites r²SCAN's search was repeated with twice the effort and another seed. Of their 50 lowest barriers, 37 stayed within 0.05 eV. The rest moved by a median of 24%, and three several-fold, mostly as the defect began in another form. At the full cutoff and with opposite finite differences, 12 hops' r²SCAN prefactors moved by 0.08 of a decade (root mean square; 20%), but the harmonic approximation itself wasn't tested. Converged again in cells eight times as large, in r²SCAN at the lower cutoff, 61 barriers moved by 0.10 eV (root mean square; 12% of their mean), and most where the defect rearranges the film widely. Nine more had saddles whose filled level lay over r²SCAN's conduction edge or within 0.3 eV of it, and at least four of those ionised. Even with their electrons kept at the defect, the nine fell by 25% on average (17% in HSE06 at those structures), and two by over 75%. At the same structures, 31 r²SCAN barriers differed in VASP by 0.05 eV (root mean square; 6%). Against the RPA at the same structures, 36 barriers of defects with H were on average 12% lower in r²SCAN, and 7 to 8% in HSE06 and DD-PBE0, while HISS's scattered by 12%. For 24 of bare vacancies, the root mean square difference was 5% in HSE06 and DD-PBE0, 10% in r²SCAN and 14% in HISS.", "lab_check": "We found no measured barrier or rate that is known to be this defect's, so these values are unchecked. Models of films' anneals and transistors' drift that were built on like calculations have missed their tests against measurements.", "cell": {"atoms": "In24 Ga24 Zn24 O96", "side_Å": 13.92, "film's_density_g/cm³": 4.75}, "site": "cell 1, site 149 (In2Ga), an O that was chosen at random, apart from its cell's others", "charges": [{"charge": "0", "start": {"vacant_O_site_in_the_perfect_film": {"its_metals_(and_how_many_O_each_has)": "Ga at 1.81 Å (4 O), In at 2.05 Å (4 O), In at 2.21 Å (6 O)", "Bader_charge_e": -1.3, "electron's_potential_energy_over_the_mean_at_O_eV": -0.13}, "hydrogen_is": "two H on metals", "hydrogen": [{"nearest_O_Å": 3.177, "its_metals": "In at 1.70 Å (3 O)", "other_H_Å": 2.274, "Bader_charge_e": -0.3}, {"nearest_O_Å": 2.62, "its_metals": "Ga at 1.57 Å (3 O), In at 2.17 Å (4 O)", "other_H_Å": 2.274, "Bader_charge_e": -0.44}]}, "search": "31 relaxations at neighbouring places, 18 NEBs and 20 saddles", "hops": [{"hop": "H moves among the metals", "saddles_on_the_way": 1, "H_moves_Å": [1.81, 2.22], "film's_change": {"furthest_move": "O by 0.90 Å", "move_over_0.5_Å": "2 O and 2 In", "bonds_broken": "1 In–O"}, "saddle": {"its_unstable_mode_moves_most": "H", "hydrogen": [{"nearest_O_Å": 2.866, "its_metals": "Ga at 1.74 Å (3 O), In at 2.02 Å (3 O)", "other_H_Å": 2.326, "Bader_charge_e": -0.44}, {"nearest_O_Å": 2.487, "its_metals": "In at 1.82 Å (4 O)", "other_H_Å": 2.326, "Bader_charge_e": -0.48}], "atoms_within_3.5_Å_of_the_moving_H_xyz": "H 0.00 0.00 0.00; In -0.71 -1.40 -0.92; Ga 0.52 2.14 -0.46; H 0.40 1.91 1.26; In -0.54 0.50 2.37; O -2.05 -0.46 1.33; O 1.57 1.19 -1.60; In -2.50 1.14 -0.10; O 1.24 -1.91 -1.60; O -2.37 -0.30 -1.56; O -1.15 2.63 -1.03; O -1.57 -3.07 0.06; In 1.68 -0.34 -3.03", "imaginary_wavenumber_cm⁻¹": 151}, "end": {"hydrogen_is": "two H on metals", "hydrogen": [{"nearest_O_Å": 2.836, "its_metals": "Ga at 1.59 Å (3 O)", "other_H_Å": 2.422, "Bader_charge_e": -0.43}, {"nearest_O_Å": 2.628, "its_metals": "In at 1.87 Å (3 O), In at 1.96 Å (4 O)", "other_H_Å": 2.422, "Bader_charge_e": -0.41}]}, "end_over_the_start_eV": {"r²SCAN": 0.81, "HSE06": 0.76, "DD-PBE0": 0.76, "HISS": 0.76, "HSE06, relaxed": 0.78}, "barrier_eV": {"r²SCAN": 1.15, "HSE06": 1.1, "DD-PBE0": 1.18, "HISS": 1.25, "HSE06, relaxed": 1.12}, "barrier's_range_across_methods": {"eV": 0.15, "percent_of_their_mean": 13}, "zero-point_change_eV": -0.08, "rates": {"100 °C": {"prefactor_THz": 82.0, "log10_of_the_rate_per_second": {"r²SCAN": -1.6, "HSE06": -1.0, "DD-PBE0": -2.0, "HISS": -3.0, "HSE06, relaxed": -1.3}, "range_in_decades": 2.0, "H's_rate_over_D's": 1.6}, "250 °C": {"prefactor_THz": 47.0, "log10_of_the_rate_per_second": {"r²SCAN": 2.6, "HSE06": 3.1, "DD-PBE0": 2.3, "HISS": 1.6, "HSE06, relaxed": 2.8}, "range_in_decades": 1.4, "H's_rate_over_D's": 1.4}, "400 °C": {"prefactor_THz": 36.0, "log10_of_the_rate_per_second": {"r²SCAN": 4.9, "HSE06": 5.3, "DD-PBE0": 4.7, "HISS": 4.2, "HSE06, relaxed": 5.1}, "range_in_decades": 1.1, "H's_rate_over_D's": 1.3}}}, {"hop": "from two H on metals to H₂", "saddles_on_the_way": 1, "H_moves_Å": [2.1, 3.81], "film's_change": {"furthest_move": "O by 1.00 Å", "move_over_0.5_Å": "2 O, 1 Ga, 1 In and 1 Zn", "bonds_made": "1 In–O"}, "saddle": {"its_unstable_mode_moves_most": "H", "hydrogen": [{"nearest_O_Å": 3.165, "its_metals": "In at 1.98 Å (3 O)", "other_H_Å": 0.849, "Bader_charge_e": -0.18}, {"nearest_O_Å": 3.079, "its_metals": "In at 2.28 Å (3 O)", "other_H_Å": 0.849, "Bader_charge_e": 0.07}], "atoms_within_3.5_Å_of_the_moving_H_xyz": "H 0.00 0.00 0.00; H 0.19 -0.04 0.83; Ga 0.07 0.39 -2.17; In -0.84 -1.66 1.31; In -2.38 -0.41 -1.56; O -3.03 0.45 0.30; O -1.77 -2.51 -0.29; O 1.25 1.90 -2.45", "imaginary_wavenumber_cm⁻¹": 445}, "end": {"hydrogen_is": "H₂", "hydrogen": [{"nearest_O_Å": 2.52, "other_H_Å": 0.747, "Bader_charge_e": -0.01}, {"nearest_O_Å": 2.505, "other_H_Å": 0.747, "Bader_charge_e": 0.0}], "trapped_electrons": {"of_the_highest_filled_level": "Ga with 3 O has 12% (and gains 0.64 e), In with 3 O has 11% (and gains 0.57 e)", "closest_of_those_metals": "Ga–In at 2.89 Å, against 3.81 in the perfect film"}}, "end_over_the_start_eV": {"r²SCAN": -0.03, "HSE06": -0.16, "DD-PBE0": -0.02, "HISS": 0.04, "HSE06, relaxed": -0.17}, "barrier_eV": {"r²SCAN": 1.28, "HSE06": 1.33, "DD-PBE0": 1.44, "HISS": 1.51, "HSE06, relaxed": 1.34}, "barrier's_range_across_methods": {"eV": 0.22, "percent_of_their_mean": 16}, "zero-point_change_eV": -0.02, "rates": {"100 °C": {"prefactor_THz": 17.0, "log10_of_the_rate_per_second": {"r²SCAN": -4.1, "HSE06": -4.7, "DD-PBE0": -6.2, "HISS": -7.1, "HSE06, relaxed": -4.9}, "range_in_decades": 3.0, "H's_rate_over_D's": 1.4}, "250 °C": {"prefactor_THz": 16.0, "log10_of_the_rate_per_second": {"r²SCAN": 0.8, "HSE06": 0.4, "DD-PBE0": -0.6, "HISS": -1.3, "HSE06, relaxed": 0.3}, "range_in_decades": 2.2, "H's_rate_over_D's": 1.3}, "400 °C": {"prefactor_THz": 16.0, "log10_of_the_rate_per_second": {"r²SCAN": 3.6, "HSE06": 3.2, "DD-PBE0": 2.5, "HISS": 1.9, "HSE06, relaxed": 3.2}, "range_in_decades": 1.7, "H's_rate_over_D's": 1.3}}}, {"hop": "from two H on metals to one H on metal and a hydroxyl", "saddles_on_the_way": 1, "H_moves_Å": [0.13, 2.8], "film's_change": {"furthest_move": "O by 0.42 Å"}, "saddle": {"its_unstable_mode_moves_most": "H", "hydrogen": [{"nearest_O_Å": 3.221, "its_metals": "In at 1.70 Å (3 O)", "other_H_Å": 2.721, "Bader_charge_e": -0.31}, {"nearest_O_Å": 1.411, "next_O_Å": 2.81, "between_those_O_Å": 3.74, "nearest_O's_metals": "Zn at 1.97 Å (4 O), In at 2.23 Å (4 O), In at 2.24 Å (5 O)", "its_metals": "Ga at 2.00 Å (3 O), In at 2.09 Å (4 O)", "other_H_Å": 2.721, "Bader_charge_e": 0.06}], "atoms_within_3.5_Å_of_the_moving_H_xyz": "H 0.00 0.00 0.00; O -1.21 -0.01 0.72; Ga 1.29 -0.08 -1.53; In -1.17 -1.36 -1.06; H 2.21 -1.14 1.11; O 0.08 0.71 -2.71; In 0.99 -2.21 1.64; Zn -1.50 -0.22 2.66; In -2.88 1.15 -0.23; O -0.31 -3.09 0.14; O -2.60 -0.07 -1.84; O -1.71 2.79 -0.83; O 2.61 1.27 -1.84", "imaginary_wavenumber_cm⁻¹": 1465}, "end": {"hydrogen_is": "one H on metal and a hydroxyl", "hydrogen": [{"nearest_O_Å": 3.245, "its_metals": "In at 1.70 Å (3 O)", "other_H_Å": 2.986, "Bader_charge_e": -0.32}, {"nearest_O_Å": 0.968, "next_O_Å": 2.87, "between_those_O_Å": 3.16, "nearest_O's_metals": "Zn at 1.98 Å (4 O), In at 2.28 Å (5 O), In at 2.56 Å (4 O)", "other_H_Å": 2.986, "Bader_charge_e": 0.57}], "trapped_electrons": {"of_the_highest_filled_level": "Ga with 3 O has 20% (and gains 0.66 e), In with 4 O has 16% (and gains 0.55 e)", "closest_of_those_metals": "Ga–In at 2.57 Å, against 2.93 in the perfect film"}}, "end_over_the_start_eV": {"r²SCAN": -0.05, "HSE06": -0.17, "DD-PBE0": -0.12, "HISS": -0.04, "HSE06, relaxed": -0.16}, "barrier_eV": {"r²SCAN": 1.48, "HSE06": 1.49, "DD-PBE0": 1.61, "HISS": 1.74, "HSE06, relaxed": 1.5}, "barrier's_range_across_methods": {"eV": 0.26, "percent_of_their_mean": 17}, "zero-point_change_eV": -0.07, "rates": {"100 °C": {"prefactor_THz": 250.0, "log10_of_the_rate_per_second": {"r²SCAN": -5.5, "HSE06": -5.7, "DD-PBE0": -7.3, "HISS": -9.1, "HSE06, relaxed": -5.9}, "range_in_decades": 3.5, "H's_rate_over_D's": 8.1}, "250 °C": {"prefactor_THz": 40.0, "log10_of_the_rate_per_second": {"r²SCAN": -0.6, "HSE06": -0.7, "DD-PBE0": -1.9, "HISS": -3.1, "HSE06, relaxed": -0.9}, "range_in_decades": 2.5, "H's_rate_over_D's": 2.7}, "400 °C": {"prefactor_THz": 23.0, "log10_of_the_rate_per_second": {"r²SCAN": 2.3, "HSE06": 2.2, "DD-PBE0": 1.3, "HISS": 0.4, "HSE06, relaxed": 2.1}, "range_in_decades": 1.9, "H's_rate_over_D's": 2.1}}}]}], "note_on_the_runs": "A run of rough relaxations has up to four, with the time of all and the steps of the longest.", "run_times": ["rough r²SCAN relaxations of a search, in our DFT code, 8 runs (169 atoms): 444 to 1,108 s each on 8 vCPUs (AMD EPYC).", "rough r²SCAN bands, with their saddles and descents, in our DFT code, 18 runs (169 atoms): 370 to 4,376 s each on 8 vCPUs (AMD EPYC).", "r²SCAN saddle search and single point, in our DFT code, 3 runs (169 atoms): 285 to 361 s each on 8 vCPUs (AMD EPYC).", "single points in HSE06, DD-PBE0, HISS, with the search for lower states, in our DFT code, 6 runs (169 atoms): 41 to 107 s each on one H200.", "HSE06 saddle search and single point, in our DFT code, 3 runs (169 atoms): 32 to 45 s each on one H200.", "r²SCAN relaxation and single point, in our DFT code, 3 runs (169 atoms): 269 to 295 s each on 8 vCPUs (AMD EPYC).", "HSE06 relaxation and single point, in our DFT code, 3 runs (169 atoms): 25 to 30 s each on one H200.", "the whole cell's rough r²SCAN force constants, by finite differences, in our DFT code, 4 runs (169 atoms): 197 to 236 s each on one H200."]}